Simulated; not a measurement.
{"formula": "Hf4AuZn", "space_group": "P4/mmm", "property": "Bader charges", "method": {"name": "r²SCAN, with Bader's analysis of the density", "program": "our DFT code", "known_error": "In our tests on over 100 crystals, our DFT code's and VASP's mean charges of an element differed by 0.01 e in the median, and by about 0.3 e at most, in perchlorates, where our DFT code's match a calculation with all the electrons."}, "notes": ["A Bader charge is not an oxidation state: in a salt it's usually smaller, and in an alloy it also counts how the atoms share the space.", "Our own script averages the atoms' charges, and gives any maximum of the density on a bond between two like atoms of a non-metal or metalloid to those atoms.", "Electrons between the atoms, as in an electride, count as an atom's unless the density has a maximum there.", "The values leave out spin–orbit coupling."], "caution": "Some of these results are doubtful; see the notes after them.", "structure": {"cell": {"a": 3.235, "c": 11.401}, "sites": [["Hf", "2g", 0, 0, 0.3453], ["Hf", "2h", 0.5, 0.5, 0.1655], ["Au", "1a", 0, 0, 0], ["Zn", "1d", 0.5, 0.5, 0.5]], "relaxed_in": "r²SCAN", "starting_structure": "a guess, made by putting other elements into a structure that a learned potential had relaxed, and scaling its cell"}, "values": {"mean_charges_e": {"Hf": null, "Au": -1.52, "Zn": -1.16}, "mean_basin_volumes_Å3": {"Hf": 17.9, "Au": 24.8, "Zn": 20.2}, "electrons_outside_the_atoms_per_formula_unit": null}, "ground_state": {"method": "r²SCAN", "program": "our DFT code", "energy_above_hull_meV_per_atom": 0, "magnetic_order": "none"}, "notes_on_the_results": {"notes": ["The density has maxima away from the nuclei, whose 0.62 electrons per formula unit belong to no atom.", "Some are so faint that a small change of the density could remove them. Hf has +0.83 e with them and about +0.67 without, so its charge is not settled.", "The basins leave out 2% of the cell, where the density is under 0.001 electrons per bohr³ or belongs to no atom."]}, "run_times": {"this_property": ["Our DFT code, r²SCAN single point with Bader charges (6 atoms, 726 k-points): 40 s on 4 vCPUs (AMD EPYC)."]}}